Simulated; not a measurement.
{"series": "Adsorption of the methylaluminium chlorides on bare AlN(10-10)", "what_changes": "the number of Cl", "about": "These values are gathered from the members' own records, and the series may have further members that aren't given here. A pair of members is compared in the methods that have both. The methods disagree on it if two put it in opposite orders, each by more than any stated margin, and it's otherwise too close to tell if one is within that margin. Signs are counted likewise. A percentage is null where the mean size is within the margin. Agreement between methods doesn't show that they're right.", "quantities": [{"quantity": "adsorption energy, in eV", "methods_and_checks": ["Plane-wave PAW DFT, with one adsorbate in a periodic slab's cell. A learned potential proposed the poses, r²SCAN+rVV10 relaxed the best, and the other functionals took its lowest structure, which they relaxed again on metals and left as it was elsewhere, so another form may be lower in them. Each value is for the lowest structure found in which the adsorbate stays whole, counted from the clean slab and the free adsorbate, and is negative for binding. A member that reacted in every start, or in effect in its lowest structure, is missing. Reactions weren't searched for and no barrier was calculated, so a member with no remark on a lower product may be only metastable too. Members can also differ in their cell, as each one's coverage shows, and unlike surfaces in their slab's thickness and in how fully they're ended."], "members": [{"member": "AlMe3", "note": "1.1 per nm²; Al bonded to the surface's N at 1.89 Å; counted from the monomer, though its vapour can be largely dimers; the search also met a lower product of a reaction, at -3.50 eV in r²SCAN+rVV10; its class is unchecked against measurements", "r²SCAN+rVV10": -3.02, "rev-vdW-DF2": -2.71, "RPBE-D3": -2.7, "HSE06-D3": -3.25, "ωB97M-V": -3.05}, {"member": "AlMe2Cl", "note": "1.1 per nm²; Al bonded to the surface's N at 1.82 Å; counted from the monomer, though its vapour can be largely dimers; the search also met a lower product of a reaction, at -3.80 eV in r²SCAN+rVV10; its class is unchecked against measurements", "r²SCAN+rVV10": -3.48, "rev-vdW-DF2": -3.13, "RPBE-D3": -3.1, "HSE06-D3": -3.73, "ωB97M-V": -3.51}, {"member": "AlCl3", "note": "1.1 per nm²; Al bonded to the surface's Al at 2.44 Å; counted from the monomer, though its vapour can be largely dimers; the search also met a lower product of a reaction, at -4.37 eV in r²SCAN+rVV10; its class is unchecked against measurements", "r²SCAN+rVV10": -4.28, "rev-vdW-DF2": -3.97, "RPBE-D3": -3.9, "HSE06-D3": -4.66, "ωB97M-V": -4.4}], "agreement": {"margin": 0.05, "all methods": {"on_each_member's_sign": {"agree": 3, "disagree": 0}, "on_each_pair's_order": {"agree": 3, "disagree": 0}}, "rev-vdW-DF2 against r²SCAN+rVV10": {"on_each_member's_sign": {"agree": 3, "disagree": 0}, "on_each_pair's_order": {"agree": 3, "disagree": 0}, "mean_difference": 0.323, "mean_absolute_difference_as_percent_of_the_mean_size": 9.0, "mean_absolute_difference_in_changes_between_members_as_percent_of_their_mean_size": 3.2}, "RPBE-D3 against r²SCAN+rVV10": {"on_each_member's_sign": {"agree": 3, "disagree": 0}, "on_each_pair's_order": {"agree": 3, "disagree": 0}, "mean_difference": 0.36, "mean_absolute_difference_as_percent_of_the_mean_size": 10.0, "mean_absolute_difference_in_changes_between_members_as_percent_of_their_mean_size": 4.8}, "HSE06-D3 against r²SCAN+rVV10": {"on_each_member's_sign": {"agree": 3, "disagree": 0}, "on_each_pair's_order": {"agree": 3, "disagree": 0}, "mean_difference": -0.287, "mean_absolute_difference_as_percent_of_the_mean_size": 8.0, "mean_absolute_difference_in_changes_between_members_as_percent_of_their_mean_size": 11.9}, "ωB97M-V against r²SCAN+rVV10": {"on_each_member's_sign": {"agree": 3, "disagree": 0}, "on_each_pair's_order": {"agree": 3, "disagree": 0}, "mean_difference": -0.06, "mean_absolute_difference_as_percent_of_the_mean_size": 1.7, "mean_absolute_difference_in_changes_between_members_as_percent_of_their_mean_size": 7.1}}}]}